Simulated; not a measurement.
{"formula": "Ba2As2Te5", "space_group": "P2_1", "property": "effective masses", "method": {"name": "r²SCAN+rVV10 without spin–orbit coupling or phonons, as the bare bands' conductivity masses, averaged over each edge's carriers at 300 K", "program": "The DFT code and BoltzTraP2 26.3.1", "known_error": "In our tests against HSE06 with spin–orbit coupling, r²SCAN's mean masses were 8% off for the electrons of 12 semiconductors and 13% off for the holes of nine, which were mostly too light."}, "notes": ["A carrier's mass is the harmonic mean over directions.", "The distance to the next band is the least at one k-point, among the states within 0.1 eV of the edge.", "Spin–orbit coupling on its heavy atoms can change the masses markedly.", "Coordinates of k are in the reciprocal axes of the conventional cell."], "caution": "The crystal's structure or ground state is in some doubt; see the notes after the results.", "structure": {"cell": {"a": 9.91, "b": 13.246, "c": 10.715, "beta": 117.32}, "sites": [["Ba", "2a", 0.0798, 0, 0.1427], ["Ba", "2a", 0.1772, 0.3447, 0.3442], ["Ba", "2a", 0.3266, 0.8429, 0.6456], ["Ba", "2a", 0.4158, 0.4924, 0.8421], ["As", "2a", 0.0375, 0.5694, 0.5067], ["As", "2a", 0.212, 0.2694, 1.0005], ["As", "2a", 0.2245, 0.1498, 0.7455], ["As", "2a", 0.3901, 0.6938, 0.2596], ["Te", "2a", 0.0573, 0.3831, 0.6121], ["Te", "2a", 0.0633, 0.75, 0.0242], ["Te", "2a", 0.1126, 0.6684, 0.7392], ["Te", "2a", 0.2016, 0.9782, 0.8623], ["Te", "2a", 0.2725, 0.5958, 0.4633], ["Te", "2a", 0.2999, 0.4516, 0.1067], ["Te", "2a", 0.332, 0.1079, 0.5641], ["Te", "2a", 0.3772, 0.1716, 0.237], ["Te", "2a", 0.4388, 0.8742, 0.3719], ["Te", "2a", 0.4974, 0.7214, 0.0693]], "relaxed_in": "r²SCAN+rVV10", "starting_structure": "a guess, made by putting other elements into another crystal's structure, and relaxing or resizing it with learned potentials"}, "values": {"electron_mass_mₑ": 0.53, "electron_masses_by_direction_mₑ": {"at 10° from a": 0.25, "at 10° from the normal to the ab plane": 0.8, "along b": 2.4}, "electron_density_of_states_mass_mₑ": 0.79, "effective_density_of_conduction_states_at_300_K_per_cm3": 1.8e+19, "conduction_bottom_at": "Γ", "distance_to_the_next_conduction_band_eV": 0.0, "hole_mass_mₑ": 1.1, "hole_masses_by_direction_mₑ": {"at 3° from c": 0.73, "at 3° from the normal to the bc plane": 0.93, "along b": 4.3}, "hole_density_of_states_mass_mₑ": 2.0, "effective_density_of_valence_states_at_300_K_per_cm3": 6.9e+19, "valence_top_at": "near k = (0, 0.33, 0)", "distance_to_the_next_valence_band_eV": 0.0}, "ground_state": {"method": "r²SCAN+rVV10", "program": "dft", "energy_above_hull_meV_per_atom": 6, "magnetic_order": "none"}, "notes_on_the_results": {"notes": ["The remaining notes are on the crystal's structure and ground state.", "The ground state's band edges weren't searched for again with spin–orbit coupling, so its gap with that may be too wide.", "In r²SCAN+rVV10, a gap as narrow as this crystal's is often half the real one, or less."]}, "run_times": {"this_property": ["r²SCAN+rVV10 single point with band energies, 6 runs (36 atoms, 24 k-points): from 44 s (bands at 20 k-points) to 8.7 min (bands at 320 k-points) on 16 vCPUs, summing to 33 min.", "BoltzTraP2, band interpolation and Boltzmann transport (36 atoms, 6 bands, 641 irreducible k-points): 8 s on 4 vCPUs (AMD EPYC).", "Together these used 8.7 vCPU-hours."]}}